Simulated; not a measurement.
{"property": "how strain changes a point defect's energies", "host": "zinc-blende CdTe", "formula": "CdTe", "defect": "a vacancy of Cd paired with a vacancy of Cd", "symbol": "v_Cd–v_Cd", "method": "Plane-wave PAW DFT, in a supercell of 256 sites with one k-point away from Γ, Gaussian smearing of 0.01 eV and no symmetry, at 0 K and without vibrations, dispersion or spin–orbit coupling. Each charge starts from its own lowest site, structure and spin, which a search of many sites, rebonded shapes and random moves had found in r²SCAN and HSE06, without strain and with an older build. Other low shapes or spins were tried again here, and any that came lower was taken. HSE06 relaxed the atoms to 0.005 eV/Å without strain, and to 0.01 at each strain of the series. DD-r²SCAN and r²SCAN each moved the atoms again, without strain. Each method has its own lattice and elastic constants, and its cutoff's middle is 390 eV in HSE06, 450 eV in DD-r²SCAN and 450 eV in r²SCAN. DD-r²SCAN is a dielectric-dependent global hybrid on r²SCAN, whose 13.3% of exact exchange is the inverse of r²SCAN's optical permittivity. Each relaxed cell was searched for lower electronic states, with an open shell's net spin held. A strained one starts from the unstrained structure and magnetic order, so another form may come lower under strain. Dipoles come from the stress less the perfect supercell's, averaged over the defect's own symmetry. Charged formation energies have Kumagai and Oba's correction, with r²SCAN's static permittivity and its slope in the strain. Their dipoles take the band edge's own slope, in place of the program's estimated offset.", "known_error": "Against measurements, and as a share of their mean size, HSE06 missed the volumes of 12 dopants in Si, Ge, GaAs and diamond by 20% on average, the pressure shifts of 16 levels in Si, Ge, GaAs and InP by 19%, and the traceless dipoles of 6 defects in Si and diamond by 26%, with every clear sign right. Most of those levels' shifts are largely the band's own. No other host was checked, and so no oxide or nitride.", "definitions": "Strain and stress are positive in tension. The conventional cell's a lies along x and its b in the plane of x and y, and tensors are listed as xx, yy, zz, yz, xz and xy. The elastic dipole is minus the formation energy's slope in the strain, with the atoms' chemical potentials fixed. The relaxation volume is that energy's slope in the pressure, where 1 Å³ is 6.24 meV/GPa. It's the crystal's change of volume at a fixed number of sites. An atom's listed neighbours are only its nearest, and may leave out bonds that are over about a tenth longer. So these volumes and the series leave out the new site that a vacancy's atom may take elsewhere, which its formation volume and enthalpy would include. A charged defect's values depend on where its electrons go, and have the Fermi level tied to the valence band's top unless they name the conduction band. Where a strain splits either edge, dipoles and slopes take its mean, while the series takes the highest valence state and the lowest conduction one. Under biaxial strain the crystal is a film on the named plane with a free face, and under uniaxial stress a bar along the named direction with free sides, both by linear elasticity. Slopes are for the printed orientation under each equivalent plane or direction. The series takes at each sign the one that lowers the energy most, as if the defect could turn. Each charge is oriented and turned by itself, so the difference of two charges' printed slopes needn't be a level's.", "notes": ["At the charge -3: In the search this pair lay above its separated parts at every Fermi level, so it isn't bound, and would last only while they can't move.", "By the search it can also take the charge 0, at which it wasn't strained."], "host_crystal": {"space_group": "F-43m", "a_b_c_Å": {"HSE06": [6.564, 6.564, 6.564], "DD-r²SCAN": [6.542, 6.542, 6.542], "r²SCAN": [6.557, 6.557, 6.557]}, "volume_per_atom_Å3": {"HSE06": 35.35, "DD-r²SCAN": 34.99, "r²SCAN": 35.25}, "bulk_modulus_GPa": {"HSE06": 40, "DD-r²SCAN": 42, "r²SCAN": 40}, "elastic_constants_in_HSE06_GPa": {"C11": 52, "C12": 33, "C44": 20}, "band_gap_eV": {"HSE06": 1.5, "DD-r²SCAN": 1.83, "r²SCAN": 1.17}, "gap_under_pressure_meV_per_GPa": {"HSE06": 86.0, "DD-r²SCAN": 83.7, "r²SCAN": 79.7}, "dipole_to_add_per_unit_charge_for_the_conduction_band_in_HSE06_eV": [3.4, 3.4, 3.4, 0.0, 0.0, 0.0]}, "states": [{"charge": -2, "net_spin_μB": 0, "structure_in_HSE06": {"point_group_within_0.04_Å": "m", "in_words": "A site of Cd, which in the perfect crystal has 4 neighbours at a mean 2.84 Å, is empty, with 3 Te at 2.54 to 2.59 Å and 1 Te at 3.67 Å from its middle. A site of Cd, which in the perfect crystal has 4 neighbours at a mean 2.84 Å, is empty, with 2 Te at 2.15 to 2.24 Å and 2 Te at 2.63 Å from its middle. The host's other largest moves are Te by 0.95 Å, Te by 0.91 Å, Cd by 0.63 Å and Te by 0.31 Å.", "nearest_atoms_Å": ["Te 1.66 0.68 -0.68", "Te 1.73 2.64 -2.64", "Te 1.47 -3.10 3.10", "Te -1.51 -3.10 0.13", "Te -1.51 -0.13 3.10", "Te -1.55 0.12 -3.13", "Te -1.55 3.13 -0.12", "Cd -0.44 5.24 -5.24"]}, "elastic_dipole_eV": {"HSE06": [-6.5, -9.6, -9.6, 1.9, 0.3, -0.3], "DD-r²SCAN": [-7.6, -10.8, -10.8, 2.3, 0.3, -0.3], "r²SCAN": [-7.9, -11.0, -11.0, 2.2, 0.3, -0.3]}, "relaxation_volume_Å3": {"HSE06": -34.8, "DD-r²SCAN": -37.3, "r²SCAN": -39.6}, "relaxation_volume_with_the_Fermi_level_at_the_conduction_band_Å3": {"HSE06": -62.3, "DD-r²SCAN": -64.2, "r²SCAN": -65.1}, "slopes_of_the_formation_energy": {"meV_per_%_of_biaxial_strain": {"(0 0 1), (0 1 0)": {"HSE06": 37, "DD-r²SCAN": 39, "r²SCAN": 40}, "(1 0 0)": {"HSE06": 108, "DD-r²SCAN": 115, "r²SCAN": 115}}, "meV_per_%_of_strain_under_uniaxial_stress": {"[1 1 0], [1 0 -1]": {"HSE06": 22, "DD-r²SCAN": 22, "r²SCAN": 23}, "[1 -1 0], [1 0 1]": {"HSE06": 15, "DD-r²SCAN": 17, "r²SCAN": 18}, "[0 1 1]": {"HSE06": 34, "DD-r²SCAN": 35, "r²SCAN": 36}, "[0 1 -1]": {"HSE06": 73, "DD-r²SCAN": 80, "r²SCAN": 80}}}}, {"charge": -3, "net_spin_μB": 1, "structure_in_HSE06": {"point_group_within_0.04_Å": "mm2", "in_words": "A site of Cd, which in the perfect crystal has 4 neighbours at a mean 2.84 Å, is empty, with 4 Te at 2.54 to 2.75 Å from its middle. A site of Cd, which in the perfect crystal has 4 neighbours at a mean 2.84 Å, is empty, with 4 Te at 2.54 to 2.74 Å from its middle. The host's other largest moves are Te by 0.30 Å and Te by 0.30 Å. The largest moments, in μB, are 0.80 on Te.", "nearest_atoms_Å": ["Te 1.51 3.09 -3.09", "Te 1.51 -3.09 3.09", "Te -1.50 3.12 -0.12", "Te -1.50 -3.12 0.12", "Te -1.50 -0.12 3.12", "Te -1.50 0.12 -3.12", "Te 1.46 0.00 0.00"]}, "elastic_dipole_eV": {"HSE06": [-11.2, -11.7, -11.7, 1.3, 0.0, 0.0], "DD-r²SCAN": [-12.4, -13.0, -13.0, 1.4, 0.0, 0.0], "r²SCAN": [-12.7, -13.4, -13.4, 1.5, 0.0, 0.0]}, "relaxation_volume_Å3": {"HSE06": -46.7, "DD-r²SCAN": -49.2, "r²SCAN": -52.3}, "relaxation_volume_with_the_Fermi_level_at_the_conduction_band_Å3": {"HSE06": -88.0, "DD-r²SCAN": -89.4, "r²SCAN": -90.6}, "slopes_of_the_formation_energy": {"meV_per_%_of_biaxial_strain": {"(0 0 1), (0 1 0)": {"HSE06": 77, "DD-r²SCAN": 80, "r²SCAN": 81}, "(1 0 0)": {"HSE06": 89, "DD-r²SCAN": 94, "r²SCAN": 96}}, "meV_per_%_of_strain_under_uniaxial_stress": {"[1 1 0], [1 -1 0], [1 0 -1], [1 0 1]": {"HSE06": 38, "DD-r²SCAN": 40, "r²SCAN": 41}, "[0 1 1]": {"HSE06": 31, "DD-r²SCAN": 33, "r²SCAN": 33}, "[0 1 -1]": {"HSE06": 57, "DD-r²SCAN": 61, "r²SCAN": 64}}}}], "levels": [{"transition": "(-2/-3)", "above_the_valence_band_eV": {"HSE06": 1.37, "DD-r²SCAN": 1.29, "r²SCAN": 0.95}, "growth_of_its_distance_from_the_valence_band_meV_per_GPa": {"HSE06": -74, "DD-r²SCAN": -74, "r²SCAN": -79}, "growth_of_its_distance_from_the_conduction_band_meV_per_GPa": {"HSE06": 160, "DD-r²SCAN": 158, "r²SCAN": 159}}], "agreement_of_the_methods": "Each of the defect's volumes and slopes has 3 methods. Of the 17 that aren't close to zero, they agree on every sign, and their range is a median 6% of the largest size. They agree on the order of the charges' volumes. With r²SCAN in a supercell of 304 sites with its own shape and k-point, the relaxation volume of the charge -2 is -39.4 Å³ against -39.6, which differs by 0% of the host's volume per atom. Its dipole's components change by up to 0.1 eV and its principal values by 0.1, of at most 13.3. With r²SCAN in a supercell of 304 sites with its own shape and k-point, the relaxation volume of the charge -3 is -52.6 Å³ against -52.3, which differs by 1% of the host's volume per atom. Its dipole's components change by up to 0.1 eV and its principal values by 0.1, of at most 14.9.", "series_in_HSE06": {"hydrostatic_pressure": {"volume_change_%": [-1.5, 0.0, 1.5], "pressure_GPa": [0.61, 0.0, -0.57], "band_gap_eV": [1.552, 1.501, 1.45], "charge_-2": {"change_in_formation_energy_meV": [-152, 0, 113], "mean_distance_from_an_empty_site_of_Cd_to_its_neighbours_Å": [2.58, 2.631, 2.683]}, "charge_-3": {"change_in_formation_energy_meV": [-200, 0, 157], "mean_distance_from_an_empty_site_of_Cd_to_its_neighbours_Å": [2.566, 2.621, 2.677]}, "(-2/-3)_above_the_valence_band_eV": [1.326, 1.373, 1.417]}, "biaxial_strain_on_(0 0 1)_unless_another_is_named": {"strain_%": [-2.0, -1.0, 0.0, 1.0, 2.0], "stress_GPa": [-0.88, -0.43, 0.0, 0.41, 0.79], "volume_change_per_unit_strain": 0.7, "band_gap_eV": [1.487, 1.497, 1.501, 1.427, 1.356], "rise_of_the_valence_top_beyond_its_mean_slope_meV": [56, 27, 0, 48, 92], "what_spin–orbit_coupling_would_add_to_that_rise_meV": [2, 1, 0, -23, -43], "charge_-2": {"plane": ["(1 0 0)", "(1 0 0)", null, "(0 0 1)", "(0 0 1)"], "change_in_formation_energy_meV": [-368, -172, 0, -66, -140], "mean_distance_from_an_empty_site_of_Cd_to_its_neighbours_Å": [2.598, 2.613, 2.631, 2.659, 2.688]}, "charge_-3": {"plane": ["(1 0 0)", "(1 0 0)", null, "(0 0 1)", "(0 0 1)"], "change_in_formation_energy_meV": [-395, -182, 0, -76, -157], "mean_distance_from_an_empty_site_of_Cd_to_its_neighbours_Å": [2.579, 2.599, 2.621, 2.65, 2.68]}, "(-2/-3)_above_the_valence_band_eV": [1.346, 1.363, 1.373, 1.364, 1.356]}, "uniaxial_stress_along_[1 1 0]_unless_another_is_named": {"strain_%": [-1.0, 0.0, 1.0], "stress_GPa": [-0.42, 0.0, 0.41], "volume_change_per_unit_strain": 0.35, "band_gap_eV": [1.472, 1.501, 1.464], "rise_of_the_valence_top_beyond_its_mean_slope_meV": [40, 0, 24], "what_spin–orbit_coupling_would_add_to_that_rise_meV": [-18, 0, -5], "charge_-2": {"direction": ["[0 1 -1]", null, "[1 -1 0]"], "change_in_formation_energy_meV": [-157, 0, -37], "mean_distance_from_an_empty_site_of_Cd_to_its_neighbours_Å": [2.625, 2.631, 2.64]}, "charge_-3": {"direction": ["[0 1 -1]", null, "[0 1 1]"], "change_in_formation_energy_meV": [-183, 0, -43], "mean_distance_from_an_empty_site_of_Cd_to_its_neighbours_Å": [2.61, 2.621, 2.633]}, "(-2/-3)_above_the_valence_band_eV": [1.348, 1.373, 1.367]}}, "run_times": ["r²SCAN relaxation and search for lower states of the perfect supercell, in the DFT code, 2 runs (256 to 304 atoms): 874 to 1,021 s each on 32 vCPUs (AMD EPYC 9755, Intel Xeon).", "r²SCAN relaxation, in the DFT code, 4 runs (254 atoms): 369 to 1,380 s each on 32 vCPUs (AMD EPYC 9755).", "HSE06 relaxation and search for lower states of the perfect supercell, in the DFT code (256 atoms): 171 s on one H100.", "HSE06 relaxation and search for lower states, in the DFT code, 2 runs (254 atoms): 176 to 205 s each on one H100.", "HSE06 relaxations and searches for lower states under strain of the perfect supercell, in the DFT code, 6 runs (256 atoms): 313 to 651 s each on one H100.", "HSE06 relaxations and searches for lower states under strain, in the DFT code, 2 runs (254 atoms): 1,333 to 1,408 s each on one H100.", "DD-r²SCAN relaxation and search for lower states of the perfect supercell, in the DFT code (256 atoms): 246 s on one H100.", "DD-r²SCAN relaxation and search for lower states, in the DFT code, 2 runs (254 atoms): 267 to 297 s each on one H100.", "r²SCAN relaxation and search for lower states, in the DFT code, 4 runs (254 to 302 atoms): 802 to 2,108 s each on 32 vCPUs (AMD EPYC 9755)."]}